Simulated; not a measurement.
{"series": "Selective deposition: Hf(OtBu)₄ [tetrakis(tert-butoxo)hafnium] on a layer of each inhibitor on bare W(110)", "what_changes": "the inhibitor", "about": "These values are gathered from the members' own records, and the series may have further members that aren't given here. A pair of members is compared in the methods that have both. The methods disagree on it if two put it in opposite orders, each by more than any stated margin, and it's otherwise too close to tell if one is within that margin. Signs are counted likewise. A percentage is null where the mean size is within the margin. Agreement between methods doesn't show that they're right.", "quantities": [{"quantity": "the whole precursor's adsorption energy on the full layer, in eV", "methods_and_checks": ["Plane-wave PAW DFT on slabs in the DFT code. Learned potentials proposed the structures, r²SCAN+rVV10 converged them, and any other method is a single point on those. Energies have no zero-point terms. Each member has the fastest of its searched reactions, by transition-state theory at 250 °C and 10 Pa, so the sort can change along the series. A product can fall back until its by-product leaves, or until a further step uses it up, which is assumed to take a second. An H atom that splits off an arriving molecule on a metal is assumed not to return. The layer is one packing in a small periodic cell, on an ideal slab, and a missing molecule repeats in every cell. A real layer has a range of gaps, and boundaries and dirt, and can spread aside to make room. A co-reactant can also change it, as by hydrolysing a silane's remaining ligands. So these numbers don't say whether a real film grows. No barrier in a layer has been checked against a measurement. Forty cases on layers were searched again, from another seed and with twice the effort. In r²SCAN+rVV10, 76 bound states moved by 0.06 eV on average (5% of the binding), and three were lower by 0.2 to 0.9 eV. 126 reactions' tops moved by 0.15 eV (13% of their mean distance from the gas's level): 12 were lower by 0.2 to 1.3 eV, and 14 higher by 0.2 to 1.0. So the fastest rate at 250 °C moved over a hundredfold on 17 of 75 faces. Both searches share their potentials and their rules for sites, and can miss the same path. These are calculated steps on ideal slabs, and no forecast of whether or where a film grows, even where the methods agree. A rule that we built on such steps called 22 of 50 published cases of selective deposition rightly (44%), where always saying “no selectivity” gets 25."], "members": [{"member": "AcOH [acetic acid]", "r²SCAN+rVV10": -0.75, "rev-vdW-DF2": -0.62, "optB88-vdW": -1.02}, {"member": "EtOH [ethanol]", "r²SCAN+rVV10": -0.79, "rev-vdW-DF2": -0.69, "optB88-vdW": -1.11}, {"member": "Hacac [acetylacetone (enol)]", "r²SCAN+rVV10": -0.88, "rev-vdW-DF2": -0.71, "optB88-vdW": -1.13}, {"member": "Si(nPr)(OMe)₃ [trimethoxy(propyl)silane]", "r²SCAN+rVV10": -1.07, "rev-vdW-DF2": -0.9, "optB88-vdW": -1.41}, {"member": "SiMe₂(NMe₂)₂ [bis(dimethylamino)dimethylsilane]", "r²SCAN+rVV10": -0.92, "rev-vdW-DF2": -0.76, "optB88-vdW": -1.17}, {"member": "SiMe₃(NMe₂) [(dimethylamino)trimethylsilane]", "r²SCAN+rVV10": -0.78, "rev-vdW-DF2": -0.64, "optB88-vdW": -1.08}, {"member": "butanal", "r²SCAN+rVV10": -0.79, "rev-vdW-DF2": -0.6, "optB88-vdW": -1.05}, {"member": "hexyne [3-hexyne]", "r²SCAN+rVV10": -0.86, "rev-vdW-DF2": -0.72, "optB88-vdW": -1.13}, {"member": "pyridine", "r²SCAN+rVV10": -0.94, "rev-vdW-DF2": -0.79, "optB88-vdW": -1.24}]}, {"quantity": "the energy of the fastest reaction's top on the full layer, from the reactants, in eV", "methods_and_checks": ["Plane-wave PAW DFT on slabs in the DFT code. Learned potentials proposed the structures, r²SCAN+rVV10 converged them, and any other method is a single point on those. Energies have no zero-point terms. Each member has the fastest of its searched reactions, by transition-state theory at 250 °C and 10 Pa, so the sort can change along the series. A product can fall back until its by-product leaves, or until a further step uses it up, which is assumed to take a second. An H atom that splits off an arriving molecule on a metal is assumed not to return. The layer is one packing in a small periodic cell, on an ideal slab, and a missing molecule repeats in every cell. A real layer has a range of gaps, and boundaries and dirt, and can spread aside to make room. A co-reactant can also change it, as by hydrolysing a silane's remaining ligands. So these numbers don't say whether a real film grows. No barrier in a layer has been checked against a measurement. Forty cases on layers were searched again, from another seed and with twice the effort. In r²SCAN+rVV10, 76 bound states moved by 0.06 eV on average (5% of the binding), and three were lower by 0.2 to 0.9 eV. 126 reactions' tops moved by 0.15 eV (13% of their mean distance from the gas's level): 12 were lower by 0.2 to 1.3 eV, and 14 higher by 0.2 to 1.0. So the fastest rate at 250 °C moved over a hundredfold on 17 of 75 faces. Both searches share their potentials and their rules for sites, and can miss the same path. These are calculated steps on ideal slabs, and no forecast of whether or where a film grows, even where the methods agree. A rule that we built on such steps called 22 of 50 published cases of selective deposition rightly (44%), where always saying “no selectivity” gets 25."], "members": [{"member": "AcOH [acetic acid]", "note": "Hf(OtBu)₄ → C₁₆H₃₅HfO₄* + H*, by C–H scission. Its top is a constrained structure, and no saddle. Somewhere on its path inhibitors have moved across the face, with no barrier calculated for that.", "r²SCAN+rVV10": 4.55, "rev-vdW-DF2": 5.03, "optB88-vdW": 4.63}, {"member": "EtOH [ethanol]", "note": "Hf(OtBu)₄ → C₁₆H₃₅HfO₄* + H*, by C–H scission. Its product has a HfC₁₆H₃₅O₄ with no bond to the face or the layer. Whether that would stay wasn't calculated.", "r²SCAN+rVV10": 1.87, "rev-vdW-DF2": 2.21, "optB88-vdW": 1.74}, {"member": "Hacac [acetylacetone (enol)]", "note": "Hf(OtBu)₄ → C₁₆H₃₅HfO₄* + H*, by C–H scission.", "r²SCAN+rVV10": 1.9, "rev-vdW-DF2": 2.11, "optB88-vdW": 1.73}, {"member": "Si(nPr)(OMe)₃ [trimethoxy(propyl)silane]", "note": "Hf(OtBu)₄ → C₁₆H₃₅HfO₄* + H*, by C–H scission. Somewhere on its path inhibitors have moved across the face, with no barrier calculated for that.", "r²SCAN+rVV10": 0.99, "rev-vdW-DF2": 1.22, "optB88-vdW": 0.64}, {"member": "SiMe₂(NMe₂)₂ [bis(dimethylamino)dimethylsilane]", "note": "Hf(OtBu)₄ → C₁₆H₃₅HfO₄* + H*, by C–H scission. Somewhere on its path inhibitors have moved across the face, with no barrier calculated for that.", "r²SCAN+rVV10": 0.65, "rev-vdW-DF2": 0.94, "optB88-vdW": 0.58}, {"member": "SiMe₃(NMe₂) [(dimethylamino)trimethylsilane]", "note": "Hf(OtBu)₄ → C₁₆H₃₅HfO₄* + H*, by C–H scission.", "r²SCAN+rVV10": 0.98, "rev-vdW-DF2": 1.27, "optB88-vdW": 0.92}, {"member": "butanal", "note": "Hf(OtBu)₄ → C₁₆H₃₅HfO₄* + H*, by C–H scission.", "r²SCAN+rVV10": 1.8, "rev-vdW-DF2": 2.09, "optB88-vdW": 1.74}, {"member": "hexyne [3-hexyne]", "note": "Hf(OtBu)₄ → C₁₆H₃₅HfO₄* + H*, by C–H scission.", "r²SCAN+rVV10": 1.98, "rev-vdW-DF2": 2.21, "optB88-vdW": 1.81}, {"member": "pyridine", "note": "Hf(OtBu)₄ → C₁₆H₃₅HfO₄* + H*, by C–H scission. Somewhere on its path inhibitors have moved across the face, with no barrier calculated for that.", "r²SCAN+rVV10": 2.08, "rev-vdW-DF2": 2.41, "optB88-vdW": 2.01}]}, {"quantity": "the whole precursor's adsorption energy on the layer with one molecule missing, in eV", "methods_and_checks": ["Plane-wave PAW DFT on slabs in the DFT code. Learned potentials proposed the structures, r²SCAN+rVV10 converged them, and any other method is a single point on those. Energies have no zero-point terms. Each member has the fastest of its searched reactions, by transition-state theory at 250 °C and 10 Pa, so the sort can change along the series. A product can fall back until its by-product leaves, or until a further step uses it up, which is assumed to take a second. An H atom that splits off an arriving molecule on a metal is assumed not to return. The layer is one packing in a small periodic cell, on an ideal slab, and a missing molecule repeats in every cell. A real layer has a range of gaps, and boundaries and dirt, and can spread aside to make room. A co-reactant can also change it, as by hydrolysing a silane's remaining ligands. So these numbers don't say whether a real film grows. No barrier in a layer has been checked against a measurement. Forty cases on layers were searched again, from another seed and with twice the effort. In r²SCAN+rVV10, 76 bound states moved by 0.06 eV on average (5% of the binding), and three were lower by 0.2 to 0.9 eV. 126 reactions' tops moved by 0.15 eV (13% of their mean distance from the gas's level): 12 were lower by 0.2 to 1.3 eV, and 14 higher by 0.2 to 1.0. So the fastest rate at 250 °C moved over a hundredfold on 17 of 75 faces. Both searches share their potentials and their rules for sites, and can miss the same path. These are calculated steps on ideal slabs, and no forecast of whether or where a film grows, even where the methods agree. A rule that we built on such steps called 22 of 50 published cases of selective deposition rightly (44%), where always saying “no selectivity” gets 25."], "members": [{"member": "AcOH [acetic acid]", "r²SCAN+rVV10": -0.64, "rev-vdW-DF2": -0.52, "optB88-vdW": -0.89}, {"member": "EtOH [ethanol]", "r²SCAN+rVV10": -0.94, "rev-vdW-DF2": -0.79, "optB88-vdW": -1.2}, {"member": "Hacac [acetylacetone (enol)]", "r²SCAN+rVV10": -1.08, "rev-vdW-DF2": -0.88, "optB88-vdW": -1.3}, {"member": "Si(nPr)(OMe)₃ [trimethoxy(propyl)silane]", "r²SCAN+rVV10": -1.29, "rev-vdW-DF2": -1.08, "optB88-vdW": -1.61}, {"member": "SiMe₂(NMe₂)₂ [bis(dimethylamino)dimethylsilane]", "r²SCAN+rVV10": -1.16, "rev-vdW-DF2": -0.59, "optB88-vdW": -1.04}, {"member": "SiMe₃(NMe₂) [(dimethylamino)trimethylsilane]", "r²SCAN+rVV10": -1.33, "rev-vdW-DF2": -1.14, "optB88-vdW": -1.63}, {"member": "butanal", "r²SCAN+rVV10": -1.15, "rev-vdW-DF2": -0.95, "optB88-vdW": -1.45}, {"member": "hexyne [3-hexyne]", "r²SCAN+rVV10": -1.07, "rev-vdW-DF2": -0.88, "optB88-vdW": -1.37}, {"member": "pyridine", "r²SCAN+rVV10": -1.02, "rev-vdW-DF2": -0.86, "optB88-vdW": -1.3}]}, {"quantity": "the energy of the fastest reaction's top on the layer with one molecule missing, from the reactants, in eV", "methods_and_checks": ["Plane-wave PAW DFT on slabs in the DFT code. Learned potentials proposed the structures, r²SCAN+rVV10 converged them, and any other method is a single point on those. Energies have no zero-point terms. Each member has the fastest of its searched reactions, by transition-state theory at 250 °C and 10 Pa, so the sort can change along the series. A product can fall back until its by-product leaves, or until a further step uses it up, which is assumed to take a second. An H atom that splits off an arriving molecule on a metal is assumed not to return. The layer is one packing in a small periodic cell, on an ideal slab, and a missing molecule repeats in every cell. A real layer has a range of gaps, and boundaries and dirt, and can spread aside to make room. A co-reactant can also change it, as by hydrolysing a silane's remaining ligands. So these numbers don't say whether a real film grows. No barrier in a layer has been checked against a measurement. Forty cases on layers were searched again, from another seed and with twice the effort. In r²SCAN+rVV10, 76 bound states moved by 0.06 eV on average (5% of the binding), and three were lower by 0.2 to 0.9 eV. 126 reactions' tops moved by 0.15 eV (13% of their mean distance from the gas's level): 12 were lower by 0.2 to 1.3 eV, and 14 higher by 0.2 to 1.0. So the fastest rate at 250 °C moved over a hundredfold on 17 of 75 faces. Both searches share their potentials and their rules for sites, and can miss the same path. These are calculated steps on ideal slabs, and no forecast of whether or where a film grows, even where the methods agree. A rule that we built on such steps called 22 of 50 published cases of selective deposition rightly (44%), where always saying “no selectivity” gets 25."], "members": [{"member": "AcOH [acetic acid]", "note": "Hf(OtBu)₄ → C₁₆H₃₅HfO₄* + H*, by C–H scission.", "r²SCAN+rVV10": 2.48, "rev-vdW-DF2": 2.97, "optB88-vdW": 2.53}, {"member": "EtOH [ethanol]", "note": "Hf(OtBu)₄ → C₁₆H₃₅HfO₄* + H*, by C–H scission. Somewhere on its path inhibitors have moved across the face, with no barrier calculated for that.", "r²SCAN+rVV10": 1.13, "rev-vdW-DF2": 1.51, "optB88-vdW": 1.15}, {"member": "Hacac [acetylacetone (enol)]", "note": "Hf(OtBu)₄ → C₁₆H₃₅HfO₄* + H*, by C–H scission.", "r²SCAN+rVV10": -0.4, "rev-vdW-DF2": -0.19, "optB88-vdW": -0.54}, {"member": "Si(nPr)(OMe)₃ [trimethoxy(propyl)silane]", "note": "Hf(OtBu)₄ → C₁₆H₃₅HfO₄* + H*, by C–H scission.", "r²SCAN+rVV10": -0.55, "rev-vdW-DF2": -0.34, "optB88-vdW": -0.78}, {"member": "SiMe₂(NMe₂)₂ [bis(dimethylamino)dimethylsilane]", "note": "Hf(OtBu)₄ → C₁₆H₃₅HfO₄* + H*, by C–H scission.", "rev-vdW-DF2": 0.09, "optB88-vdW": -0.16}, {"member": "SiMe₃(NMe₂) [(dimethylamino)trimethylsilane]", "note": "Hf(OtBu)₄ → C₁₆H₃₅HfO₄* + H*, by C–H scission.", "r²SCAN+rVV10": -0.64, "rev-vdW-DF2": -0.41, "optB88-vdW": -0.82}, {"member": "butanal", "note": "Hf(OtBu)₄ → C₁₆H₃₅HfO₄* + H*, by C–H scission.", "r²SCAN+rVV10": -0.14, "rev-vdW-DF2": 0.13, "optB88-vdW": -0.3}, {"member": "hexyne [3-hexyne]", "note": "Hf(OtBu)₄ → C₁₆H₃₅HfO₄* + H*, by C–H scission.", "r²SCAN+rVV10": 0.01, "rev-vdW-DF2": 0.32, "optB88-vdW": -0.02}, {"member": "pyridine", "note": "Hf(OtBu)₄ → C₁₆H₃₅HfO₄* + H*, by C–H scission. Somewhere on its path inhibitors have moved across the face, with no barrier calculated for that.", "r²SCAN+rVV10": 0.5, "rev-vdW-DF2": 0.78, "optB88-vdW": 0.34}]}]}